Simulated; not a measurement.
{"formula": "BaB2Se4", "space_group": "Cc", "property": "dielectric response", "method": {"name": "r²SCAN perturbation theory for the field, and r²SCAN+rVV10 finite displacements for the vibrations, at 0 K", "program": "dft", "known_error": "In our tests against measurements, in r²SCAN, electronic permittivities of main-group and closed-shell compounds were typically 4% too high (65 crystals), and static ones under 20 were 4% off (85, mostly measured at room temperature)."}, "notes": ["The indices and the reflectance, at normal incidence, hold well below the gap and above the vibrations, and the polarisability is by Clausius and Mossotti's relation. A single permittivity is a mean over directions, and the single index and the reflectance follow from the mean electronic permittivity. The principal indices are listed lowest first, and the birefringence is their spread.", "Tensors have x along a and y in the plane of a and b, and a Born tensor is that of the atom at its site's listed position, with a row for each direction of the field. An element's sites are numbered in the structure's order.", "The listed frequencies are harmonic, at Γ and transverse, with each degenerate set given once. Stability away from Γ wasn't calculated.", "The static permittivity is for a cell that keeps its shape, so it leaves out any part from a piezoelectric strain.", "The remaining notes are on the crystal's structure and ground state.", "The gap in r²SCAN+rVV10 is typically 20 to 30% too narrow, by our tests."], "structure": {"cell": {"a": 6.927, "b": 16.517, "c": 6.38, "beta": 112.34}, "sites": [["Ba", "4a", 0, 0.1556, 0], ["B", "4a", 0.0821, 0.4798, 0.9101], ["B", "4a", 0.3109, 0.1352, 0.588], ["Se", "4a", 0.105, 0.2191, 0.5301], ["Se", "4a", 0.2712, 0.4854, 0.7311], ["Se", "4a", 0.3088, 0.0475, 0.7906], ["Se", "4a", 0.4904, 0.1399, 0.4133]], "relaxed_in": "r²SCAN+rVV10", "starting_structure": "a guess, made by putting other elements into another crystal's structure, and relaxing or resizing it with learned potentials"}, "values": {"static_permittivity": 9.88, "electronic_permittivity": 5.4, "ionic_permittivity": 4.49, "refractive_index": 2.32, "principal_refractive_indices": [2.227, 2.349, 2.389], "birefringence": 0.163, "reflectance_below_the_gap": 0.158, "electronic_polarisability_Å3_per_formula_unit": 23.9, "static_permittivity_tensor": [[9.95, 0, -0.35], [0, 10.6, 0], [-0.35, 0, 9.06]], "electronic_permittivity_tensor": [[5.28, 0, -0.37], [0, 5.52, 0], [-0.37, 0, 5.39]], "born_charges_e": [{"site": "Ba", "mean": 2.8, "tensor": [[2.7, 0.13, -0.05], [-0.27, 2.93, 0.03], [-0.15, 0.29, 2.78]]}, {"site": "B1", "mean": 1.4, "tensor": [[1.04, 0.29, -0.04], [0.04, 1.59, -0.08], [0, -0.27, 1.56]]}, {"site": "B2", "mean": 1.29, "tensor": [[1.42, -0.49, -0.51], [-0.61, 1.6, -0.88], [-0.67, -1.01, 0.84]]}, {"site": "Se1", "mean": -1.69, "tensor": [[-1.68, 0.31, 0.11], [0.48, -1.92, 0.29], [0.23, 0.28, -1.47]]}, {"site": "Se2", "mean": -1.26, "tensor": [[-1.14, 0.08, 0.28], [-0.06, -1.04, -0.11], [0.25, -0.18, -1.58]]}, {"site": "Se3", "mean": -1.22, "tensor": [[-1.04, 0.21, 0.1], [0.15, -1.59, 0.48], [0.12, 0.6, -1.02]]}, {"site": "Se4", "mean": -1.32, "tensor": [[-1.3, 0.3, 0.12], [0.37, -1.57, -0.13], [0.22, -0.03, -1.1]]}], "infrared_active_frequencies_cm-1": [46, 54, 55, 63, 64, 70, 79, 81, 86, 94, 96, 108, 111, 121, 126, 143, 147, 153, 159, 160, 174, 182, 222, 235, 251, 268, 269, 364, 370, 537, 542, 576, 579, 656, 681, 762, 773, 783, 787], "permittivity_that_each_adds": [0.34, 0.64, 0.04, 0.11, 0.44, 0.66, 0.24, 0.48, 0.18, 0.16, 0.26, 0.34, 0.03, 0.07, 0.04, 0.03, 0.01, 0.02, 0.01, 0.01, 0.01, 0.03, 0.0, 0.0, 0.0, 0.0, 0.0, 0.0, 0.0, 0.1, 0.03, 0.0, 0.05, 0.0, 0.03, 0.06, 0.06, 0.0, 0.02], "other_optical_frequencies_cm-1": [], "highest_polar_longitudinal_frequency_cm-1": 792}, "ground_state": {"method": "r²SCAN+rVV10", "program": "dft", "energy_above_hull_meV_per_atom": 0, "magnetic_order": "none"}, "notes_on_the_results": {"notes": ["Of the 4.49 that the ions add to the mean permittivity, 0.66 comes from the vibration at 70 cm⁻¹ (kinetic energy 50% Se and 47% Ba), 0.64 from that at 54 cm⁻¹ (82% Se and 15% Ba) and 0.48 from that at 81 cm⁻¹ (59% Se and 40% Ba). The lowest vibration that adds 0.1 or more is at 46 cm⁻¹ (64% Se and 35% Ba), and adds 0.34. The polar vibrations' mean frequency, weighted by what each adds and taken over inverse squares, is 71 cm⁻¹.", "The lowest optical vibration's kinetic energy is 64% Se and 35% Ba, and the highest one's 94% B."]}, "run_times": {"this_property": ["r²SCAN+rVV10 finite-difference Γ-point phonons with their ground state (14 atoms, 48 k-points): 3.3 min on 16 vCPUs (AMD EPYC).", "r²SCAN DFPT permittivity and Born charges with their ground state (14 atoms, 48 k-points, further k-points of its own for the field's response): 35 s on 16 vCPUs (AMD EPYC).", "Together these used 62 vCPU-minutes."]}}